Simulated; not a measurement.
{"film": "amorphous InGaZnO₄", "defect": "one added Cl", "series": "Added Cl atoms in amorphous InGaZnO₄, from site to site", "method": "Plane-wave PAW DFT in our DFT code, at the one k-point (¼, ¼, ¼) and at the film's own fixed lattice. r²SCAN found the structures, with the middle of a smooth cutoff at 330 eV in the searches and then at 540 eV. HSE06, DD-PBE0 and HISS are single points at those structures, at 510 eV. DD-PBE0 has 1/ε∞ = 0.276 of exact exchange, by the film's calculated ε∞, and HISS is a double range-separated hybrid. An even number of electrons was relaxed without spin, and then tested for a lower magnetic state in r²SCAN, but not in the hybrids. \"HSE06, relaxed\" is no single point, but has each structure converged again in HSE06. At each charge DFT relaxed starting structures about the site. Where a first round of those gave a form of the wanted sort, with an even number of electrons, a learned potential proposed more. The lowest form of that sort was taken, which needn't be the lowest in the cell. Where hops were searched, it then settled, step by step, into any lower minimum that it reaches with its charge kept, either over less than 0.2 eV or, if that minimum is no hop away, by a way no higher than its lowest hop. The film wasn't annealed about it. Only the ion Cl⁻ was searched, between the film's atoms or in the place of an O that it pushes out. The first starts lay within about 3.5 Å of the chosen O, and were followed wherever they relaxed to. A hop moves the defect by over 1.5 Å, or changes which anions are bonded to each other. It keeps its charge all the way, and in r²SCAN has a barrier back of at least 0.15 eV. Ways on which the charge leaves for a band weren't aimed at, and don't count. A move of under 2.5 Å counts only if the ion both loses a metal and gains one. Changing places with an O was hardly searched. A hop may only cross the void that it's in, and leaving that can take several times as much, so the lowest doesn't show how mobile it is. A hop's barrier is r²SCAN's highest saddle over the start, with no zero-point energy or correction for images. Where it has several, those within 0.1 eV of that one were tested too, and some lower ones, as where its prefactor is large. Its rate adds the waiting time over any of them that lengthens the wait by a quarter or more in some method. An untested one may still be the slowest. A rate is along that one way, and counts no time in any minimum but the start. A hop's end may fall further. A single hop may be undone, so these aren't the activation energies of diffusion. Climbing-image nudged elastic bands (NEBs) ran towards the likeliest neighbouring minima. A saddle was sought at each hump, and any that converged was relaxed down both sides, until saddles, or NEBs with no hump, joined the two ends, or a few rounds had run. The lowest hops found are given, with each sort of end in turn. Rates are from harmonic transition-state theory with quantum modes and no thermal expansion, times Skodje and Truhlar's tunnelling factor for a parabolic barrier. A prefactor is one saddle's rate divided by exp(−barrier/kT), so it includes the zero-point energy, which the barrier leaves out. Every method's rate has r²SCAN's prefactor, in which any other mode within 15 cm⁻¹ of zero counts as 15. The modes are the whole cell's, at the lower cutoff. Structures and charges are r²SCAN's. A way that was still unjoined after a few rounds of NEBs was dropped, unless those put it under every joined hop, in which case more were run. In, Ga and Zn count as bonded to O, F or N within 2.65, 2.35 and 2.5 Å, and to Cl within 0.35 more. Two anions are bonded within 2.1 Å, or 2.3 with Cl. A metal's count of O leaves out an added O₂. Its bond to O is broken or made if it passes that length by 0.15 Å on both sides.", "film's_making": "The film is modelled by 8 cubic, periodic and stoichiometric cells of 168 atoms, with no surface and no hydrogen of their own. A learned potential cooled each from a melt, at 10 K/ps from 1,900 to 700 K, at no pressure. r²SCAN relaxed the cells to zero pressure, though a cube keeps a shear stress of about 1 GPa, and aged them: it put a vacancy (neutral, and +2) or a proton at each O, or a hydride beside each metal atom, relaxed, undid that and relaxed again, and kept any form that was over 0.04 eV lower with no O–O or metal–metal bond. A wider search can still find lower ones. A sputtered or ALD film isn't made so, and its structure may differ.", "known_errors": "At 14 sites of seven such defects in two compositions, r²SCAN's search was repeated with about twice the starts and paths. Two, of F and Cl in an O's place, found lower starts and hadn't ended. Of the others' 14 lowest barriers, eight stayed within 0.05 eV, and six fell, by 3 to 23%, so a lower hop is often missed. Converged again in cells four times as large, in r²SCAN at the lower cutoff, 13 barriers moved by 0.06 eV (root mean square; 4% of their mean), and one of them by about 20%. Another, which moves 26 atoms, didn't converge there. At the same structures, 94 r²SCAN barriers, none of them O₂'s, differed in VASP by 0.05 eV (root mean square; 4% of their mean), and the oxide ion's by 9%. Against the RPA at the same structures, 131 barriers of F, Cl, N₂ and the oxide ion differed by 8% in r²SCAN, 4% in HSE06, 5% in DD-PBE0 and 14% in HISS (root mean squares, over their mean of 1.3 eV). These defects' prefactors weren't tested, and nor was the harmonic approximation.", "lab_check": "We know of no measured barrier or rate that is surely this defect's, so these values are unchecked.", "cell": {"atoms": "In24 Ga24 Zn24 O96", "side_Å": 12.93, "film's_density_g/cm³": 5.84}, "site": "cell 2, site 136, an O that was chosen at random, apart from its cell's others", "charges": [{"charge": "−1", "start": {"it_is": "a chloride ion", "its_anions": [{"atom": "Cl", "its_metals_(and_how_many_O_each_has)": "Ga at 2.35 Å (4 O), Zn at 2.54 Å (4 O)", "Bader_charge_e": -0.67}]}, "search": "21 relaxations at neighbouring places, 24 NEBs and 20 saddles, some of which may be the same", "hops": [{"hop": "Cl moves to another place", "its_move_Å": 1.69, "its_metals": {"kept": "none", "lost": "GaZn", "gained": "GaZn"}, "saddles_on_the_way": 1, "film's_change": {"furthest_move": "Zn by 1.80 Å", "move_over_0.5_Å": "3 Zn, 1 Cl, 8 O, 2 In and 1 Ga", "bonds_broken": "1 In–O, 3 Ga–O and 4 Zn–O", "bonds_made": "2 In–O, 1 Ga–O and 3 Zn–O"}, "saddle": {"its_unstable_mode_moves_most": "O", "its_anions": [{"atom": "Cl", "its_metals_(and_how_many_O_each_has)": "Zn at 2.32 Å (2 O), Ga at 2.46 Å (4 O), Zn at 2.71 Å (5 O)", "Bader_charge_e": -0.63}], "moving_O's_metals": "Ga at 1.80 Å (4 O), Zn at 1.88 Å (4 O), Zn at 2.41 Å (5 O)", "atoms_within_3.5_Å_of_the_moving_O_xyz": "O 0.00 0.00 0.00; Ga -0.11 -0.39 -1.76; Zn 0.10 -1.53 1.09; Zn 1.69 1.59 -0.67; Cl -0.87 2.47 -0.64; Zn -2.29 1.38 0.83; O 1.49 0.49 -2.36; O 0.64 -2.08 -2.06; O 2.05 -2.09 0.97; O -1.07 -2.95 0.01; O 2.22 0.35 2.34; O -1.45 -0.38 -2.97; O -0.12 -1.52 2.96; O -0.14 2.66 2.18", "imaginary_wavenumber_cm⁻¹": 108}, "end": {"it_is": "a chloride ion", "its_anions": [{"atom": "Cl", "its_metals_(and_how_many_O_each_has)": "Zn at 2.37 Å (3 O), Ga at 2.62 Å (4 O)", "Bader_charge_e": -0.69}]}, "end_over_the_start_eV": {"r²SCAN": 0.57, "HSE06": 0.54, "DD-PBE0": 0.51, "HISS": 0.36, "HSE06, relaxed": 0.53}, "barrier_eV": {"r²SCAN": 0.81, "HSE06": 0.84, "DD-PBE0": 0.85, "HISS": 0.89, "HSE06, relaxed": 0.85}, "barrier's_range_across_methods": {"eV": 0.07, "percent_of_their_mean": 9}, "zero-point_change_eV": -0.01, "rates": {"100 °C": {"prefactor_THz": 9.1, "log10_of_the_rate_per_second": {"r²SCAN": 2.0, "HSE06": 1.6, "DD-PBE0": 1.5, "HISS": 1.0, "HSE06, relaxed": 1.5}, "range_in_decades": 1.0}, "250 °C": {"prefactor_THz": 9.2, "log10_of_the_rate_per_second": {"r²SCAN": 5.1, "HSE06": 4.9, "DD-PBE0": 4.8, "HISS": 4.4, "HSE06, relaxed": 4.8}, "range_in_decades": 0.7}, "400 °C": {"prefactor_THz": 9.3, "log10_of_the_rate_per_second": {"r²SCAN": 6.9, "HSE06": 6.7, "DD-PBE0": 6.6, "HISS": 6.3, "HSE06, relaxed": 6.6}, "range_in_decades": 0.5}}, "notes": ["Much of the cell rearranges on the way, so its barrier and prefactor may depend strongly on the cell's size."]}, {"hop": "Cl moves to another place", "its_move_Å": 4.59, "its_metals": {"kept": "none", "lost": "GaZn", "gained": "GaZn2"}, "saddles_on_the_way": 1, "film's_change": {"furthest_move": "Cl by 4.59 Å", "move_over_0.5_Å": "1 Cl, 3 O and 1 Zn", "bonds_broken": "1 Ga–O and 2 Zn–O", "bonds_made": "1 Zn–O"}, "saddle": {"its_unstable_mode_moves_most": "O", "its_anions": [{"atom": "Cl", "its_metals_(and_how_many_O_each_has)": "Ga at 2.47 Å (4 O), In at 2.65 Å (4 O), In at 2.70 Å (5 O), Zn at 2.72 Å (4 O)", "Bader_charge_e": -0.67}], "moving_O's_metals": "Ga at 1.81 Å (4 O), Zn at 1.98 Å (4 O), In at 2.04 Å (4 O)", "atoms_within_3.5_Å_of_the_moving_O_xyz": "O 0.00 0.00 0.00; Ga -0.91 -1.34 -0.80; Zn 1.30 -0.90 1.19; In -1.02 1.76 0.20; Cl 1.45 1.81 1.16; O 0.05 -2.60 0.11; O -2.69 -0.76 -0.45; O -0.95 -0.85 -2.58; Zn 0.20 0.93 -2.72; O -1.43 1.78 -1.98; O 1.75 1.93 -2.12; O 1.32 -0.69 3.12", "imaginary_wavenumber_cm⁻¹": 36}, "end": {"it_is": "a chloride ion", "its_anions": [{"atom": "Cl", "its_metals_(and_how_many_O_each_has)": "Zn at 2.38 Å (3 O), Zn at 2.43 Å (4 O), Ga at 2.59 Å (4 O)", "Bader_charge_e": -0.68}]}, "end_over_the_start_eV": {"r²SCAN": 0.47, "HSE06": 0.36, "DD-PBE0": 0.32, "HISS": 0.13, "HSE06, relaxed": 0.35}, "barrier_eV": {"r²SCAN": 1.61, "HSE06": 1.65, "DD-PBE0": 1.66, "HISS": 1.7}, "barrier's_range_across_methods": {"eV": 0.09, "percent_of_their_mean": 5}, "zero-point_change_eV": 0.01, "rates": {"100 °C": {"prefactor_THz": 1.9, "log10_of_the_rate_per_second": {"r²SCAN": -9.5, "HSE06": -10.0, "DD-PBE0": -10.1, "HISS": -10.7}, "range_in_decades": 1.2}, "250 °C": {"prefactor_THz": 2.1, "log10_of_the_rate_per_second": {"r²SCAN": -3.2, "HSE06": -3.6, "DD-PBE0": -3.6, "HISS": -4.1}, "range_in_decades": 0.8}, "400 °C": {"prefactor_THz": 2.2, "log10_of_the_rate_per_second": {"r²SCAN": 0.2, "HSE06": 0.0, "DD-PBE0": -0.1, "HISS": -0.4}, "range_in_decades": 0.6}}, "notes": ["At the saddle, a run in relaxed HSE06 failed."]}], "barriers_of_the_other_hops_that_were_found,_in_r²SCAN_at_the_lower_cutoff_eV": [1.72, 2.32]}], "note_on_the_runs": "A run of rough relaxations has up to four, with the time of all and the steps of the longest.", "run_times": ["rough r²SCAN relaxations of a search, in our DFT code, 6 runs (169 atoms): 126 to 965 s each on 4 vCPUs (AMD EPYC, Intel Xeon).", "rough r²SCAN bands, with their saddles and descents, in our DFT code, 24 runs (169 atoms): 289 to 5,736 s each on 4 vCPUs (AMD EPYC, Intel Xeon).", "r²SCAN saddle search and single point, in our DFT code, 2 runs (169 atoms): 222 to 297 s each on 8 vCPUs (AMD EPYC).", "single points in HSE06, DD-PBE0, HISS, with the search for lower states, in our DFT code, 4 runs (169 atoms): 42 to 66 s each on one H100.", "HSE06 saddle search and single point, in our DFT code (169 atoms): 31 s on one H100.", "r²SCAN relaxation and single point, in our DFT code, 2 runs (169 atoms): 203 to 230 s each on 8 vCPUs (AMD EPYC).", "HSE06 relaxation and single point, in our DFT code, 2 runs (169 atoms): 28 to 33 s each on one H100.", "the whole cell's rough r²SCAN force constants, by finite differences, in our DFT code, 3 runs (169 atoms): 196 to 229 s each on one H100."]}